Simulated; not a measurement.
{"material": "amorphous Si₉₁Ti₉ oxynitride with 5% N", "family": "silicate, aluminate and oxynitride glasses", "design": {"Al": 0, "Mg": 0, "Sr": 0, "La": 0, "Y": 0, "Sc": 0, "Ta": 0, "Ti": 9, "nitrogen": 5}, "nominal_atomic_percent": {"Si": 30.84, "Ti": 3.05, "O": 62.81, "N": 3.31}, "method": "One small cell of this glass, which a learned potential quenched from the melt. r²SCAN in the DFT code relaxed the atoms without spin, in a cell whose volume the potential had set, and HSE06 was run on the result. A gap lies between a cell's highest filled and lowest empty levels at Γ, so tail and defect states count. The formation energy is from the elements' crystals and O₂ and N₂ molecules, with no correction. The quench is many orders of magnitude faster than any real melt's, and the glass has no hydrogen or pores, so a deposited film may be denser or lighter. This composition may crystallise, unmix or lose nitrogen when it is really melted.", "check_against_measurements": "None of these values has been checked against measurements.", "atoms_in_the_cell": {"N": 4, "O": 50, "Si": 25, "Ti": 3}, "shows_crystalline_order": false, "formation_energy_ev_per_atom": -2.763, "r2scan_gap_ev": 1.377, "hse06_gap_ev": 2.473, "relaxation": {"converged": true, "steps": 7, "energy_change_ev": -0.123, "largest_force_left_ev_per_angstrom": 0.065}, "structure_from_the_learned_potential": {"cubic_cell_side_angstrom": 10.684, "positions_angstrom": {"N": [[3.012, 6.584, 8.953], [0.895, 4.962, 9.545], [4.918, 4.63, 5.662], [8.701, 0.272, 7.379]], "O": [[7.359, 5.389, 1.303], [1.875, 8.588, 5.265], [10.144, 2.834, 10.349], [6.049, 1.052, 7.636], [0.412, 7.139, 8.096], [7.067, 0.847, 5.073], [4.868, 3.312, 1.134], [6.057, 7.15, 5.706], [2.251, 4.459, 1.155], [1.273, 0.774, 9.888], [1.406, 6.862, 0.96], [4.535, 8.246, 7.524], [9.613, 0.627, 0.718], [4.463, 9.198, 5.084], [2.977, 8.697, 2.888], [9.686, 2.636, 2.341], [4.939, 2.226, 4.523], [4.626, 5.831, 1.357], [8.769, 8.301, 7.752], [3.68, 4.198, 3.293], [10.17, 7.452, 5.667], [7.624, 2.493, 0.574], [10.521, 4.235, 4.74], [9.779, 3.604, 7.842], [3.713, 6.758, 4.523], [7.585, 3.065, 4.048], [1.494, 5.106, 6.966], [6.201, 1.447, 2.389], [5.44, 1.513, 10.179], [0.901, 0.375, 7.282], [0.165, 8.286, 3.299], [7.124, 3.92, 7.313], [8.286, 4.784, 9.578], [5.605, 7.601, 9.724], [4.74, 3.209, 8.097], [6.656, 9.499, 6.549], [0.95, 9.665, 0.933], [2.522, 3.092, 5.385], [8.866, 5.855, 7.157], [6.073, 6.051, 3.446], [7.458, 9.486, 9.704], [10.181, 1.903, 5.602], [10.027, 5.341, 0.918], [6.47, 7.854, 1.35], [1.325, 2.693, 8.185], [10.068, 9.743, 9.431], [3.429, 1.005, 8.381], [8.34, 7.204, 10.418], [10.31, 10.024, 5.266], [5.455, 5.752, 8.067]], "Si": [[3.813, 4.442, 1.692], [0.992, 5.365, 0.511], [6.033, 2.183, 0.897], [3.97, 3.514, 4.737], [10.171, 0.465, 6.427], [3.252, 8.325, 4.445], [6.944, 8.092, 10.444], [0.182, 3.521, 9.086], [5.43, 8.544, 6.242], [5.199, 6.111, 4.815], [7.11, 0.347, 6.636], [4.925, 1.674, 8.621], [1.611, 6.035, 8.365], [8.696, 9.649, 8.605], [6.115, 6.318, 1.851], [8.432, 4.567, 7.985], [5.534, 4.371, 7.272], [8.568, 5.667, 0.238], [1.813, 1.121, 8.417], [0.114, 10.556, 10.592], [9.762, 7.185, 7.199], [6.428, 1.89, 3.971], [4.543, 7.006, 8.613], [9.208, 2.189, 0.838], [0.286, 8.591, 4.884]], "Ti": [[9.418, 2.939, 4.11], [0.935, 3.65, 6.109], [1.419, 8.32, 1.989]]}}, "structure_relaxed_by_dft": {"cubic_cell_side_angstrom": 10.684, "positions_angstrom": {"N": [[3.046, 6.54, 8.95], [0.86, 4.979, 9.557], [4.944, 4.637, 5.647], [8.693, 0.255, 7.386]], "O": [[7.32, 5.383, 1.265], [1.882, 8.547, 5.282], [10.161, 2.857, 10.397], [6.024, 1.055, 7.618], [0.433, 7.143, 8.079], [7.083, 0.871, 5.078], [4.858, 3.34, 1.128], [6.072, 7.164, 5.684], [2.237, 4.481, 1.163], [1.251, 0.795, 9.884], [1.37, 6.884, 0.938], [4.54, 8.233, 7.508], [9.568, 0.623, 0.662], [4.458, 9.209, 5.075], [2.944, 8.677, 2.885], [9.689, 2.571, 2.372], [4.94, 2.228, 4.541], [4.604, 5.859, 1.366], [8.791, 8.29, 7.72], [3.69, 4.203, 3.291], [10.189, 7.393, 5.635], [7.625, 2.522, 0.594], [10.495, 4.202, 4.762], [9.757, 3.565, 7.859], [3.741, 6.777, 4.522], [7.582, 3.088, 4.07], [1.449, 5.087, 6.973], [6.197, 1.474, 2.395], [5.457, 1.542, 10.175], [0.901, 0.398, 7.284], [0.183, 8.3, 3.293], [7.134, 3.898, 7.302], [8.3, 4.777, 9.586], [5.621, 7.571, 9.725], [4.743, 3.23, 8.084], [6.653, 9.501, 6.543], [0.935, 9.728, 0.967], [2.534, 3.114, 5.388], [8.877, 5.833, 7.165], [6.084, 6.044, 3.43], [7.467, 9.463, 9.692], [10.157, 1.859, 5.582], [10.011, 5.322, 0.958], [6.481, 7.858, 1.349], [1.312, 2.713, 8.199], [10.097, 9.71, 9.409], [3.419, 1.037, 8.401], [8.356, 7.194, 10.414], [10.316, 9.974, 5.307], [5.507, 5.768, 8.04]], "Si": [[3.804, 4.473, 1.69], [0.972, 5.381, 0.529], [6.024, 2.218, 0.903], [3.985, 3.529, 4.732], [10.169, 0.439, 6.434], [3.252, 8.328, 4.439], [6.957, 8.071, 10.443], [0.159, 3.531, 9.104], [5.425, 8.548, 6.222], [5.218, 6.125, 4.797], [7.102, 0.347, 6.633], [4.924, 1.701, 8.618], [1.622, 6.045, 8.39], [8.704, 9.619, 8.601], [6.105, 6.33, 1.841], [8.433, 4.553, 7.994], [5.552, 4.384, 7.26], [8.563, 5.664, 0.248], [1.804, 1.146, 8.419], [0.104, 10.559, 10.577], [9.782, 7.16, 7.176], [6.427, 1.907, 3.979], [4.566, 7.001, 8.598], [9.202, 2.183, 0.855], [0.305, 8.56, 4.887]], "Ti": [[9.407, 2.913, 4.138], [0.948, 3.637, 6.132], [1.406, 8.349, 1.97]]}}, "run_times": ["a learned potential's quench at 7 K/ps in LAMMPS, 4 melts to a run, 4 runs (399 to 401 atoms): 3,253 to 3,316 s each on 4 vCPUs (AMD EPYC).", "a learned potential's quench of 6 small cells in LAMMPS (80 atoms): 180 s on 4 vCPUs (AMD EPYC).", "r²SCAN relaxation, 6 runs (77 to 82 atoms): 18 to 106 s each on 16 vCPUs (AMD EPYC, Intel Xeon).", "r²SCAN single point, 6 runs (77 to 82 atoms): 5 to 15 s each on 16 vCPUs (AMD EPYC, Intel Xeon).", "HSE06 single point, 6 runs (77 to 82 atoms): 19 to 33 s each on 16 vCPUs (AMD EPYC, Intel Xeon)."]}